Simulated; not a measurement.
{"property": "segregation of a dopant, solute or vacancy to a planar fault", "host": "Pt", "host_structure": "fcc", "fault": "top of the slip by 1/6[1 1 -2] on (1 1 1)", "guest": "Zn on a site of Pt", "series": ["Guests on sites of Pt at the top of the slip by 1/6[1 1 -2] on (1 1 1) in fcc Pt"], "definition": "A segregation energy is that of the cell with the guest at a site, less that with it at the reference, 10.3 Å from the fault's middle. A negative one means that the fault binds the guest. The crystal has slipped by 0.88 of the vector, where its energy is highest, so a negative one lowers the barrier to slip.", "method": "r²SCAN, with plane waves and PAW, in a fixed periodic cell of 120 sites, in which the faults lie 23 Å apart and the guest 9.7 Å from its images. The learned potential PET-MAD, which knows no charge, relaxed 15 starts, with the guest or its neighbours pushed off each site. r²SCAN relaxed every atom, from each ideal site, keeping each start's symmetry, with each atomic plane's centre held sideways. The plane waves faded out smoothly about a cutoff of 570 eV, with Gaussian smearing of 0.2 eV, and energies are taken to zero width. It was relaxed on 4×4×1 k-points, and its energy is on 7×7×2. The DFT code's search for lower electronic states ran on each final structure, on the coarser mesh, and included magnetic ones. PBEsol and RPBE repeated the main sites as single points on r²SCAN's structures, at 330 and 330 eV. The structures were scaled by 0.994 for PBEsol and 1.013 for RPBE, which brings the pure host to that functional's own volume. There is no spin–orbit coupling, and no vibration or temperature. Neighbours are listed out to 3.40 Å, or to 1.22 times the nearest one's distance if that is more.", "known_errors": "These segregation energies haven't been checked against measurements. Wider or longer cells, or denser k-meshes, moved the energies of ten substitutional solutes in nonmagnetic elemental metals by 0.005 eV (5%) on average, and at most by 0.02. Larger cells weren't tried in compounds. A search with three times the starts and no symmetry changed one of 13 cases drawn at random, none of them an interstitial, by over 0.01 eV. That was Ni in TiN, by 0.06, which can leave its site in several directions. A metal's expansion is an estimate, corrected by the finer mesh's stress and a guessed stiffness, and can differ by 0.05 Å from its relaxed structure's.", "segregation_energy_on_the_site_nearest_the_fault's_middle_eV": {"r2SCAN": 0.031, "PBEsol": 0.009, "RPBE": 0.007}, "agreement": "A method is within 0.01 of zero, so the sign is unsure. They span 0.024, or 153% of their mean size.", "lowest_site_near_the_fault": {"height_ang": -3.47, "segregation_energy_eV": {"r2SCAN": -0.038, "PBEsol": -0.04, "RPBE": -0.038}}, "sites": [{"height_ang": -1.17, "segregation_energy_eV": {"r2SCAN": 0.031, "PBEsol": 0.009, "RPBE": 0.007}, "r2SCAN": {"without_the_guest": {"neighbours_ang": "8 Pt at 2.787, 3 Pt at 2.806, 1 Pt at 2.950", "bader_charge_e": -0.01}, "neighbours_ang": "2 Pt at 2.731, 2 Pt at 2.748, 2 Pt at 2.751, 1 Pt at 2.768, 2 Pt at 2.774, 2 Pt at 2.780, 1 Pt at 2.893", "move_off_the_site_ang": 0.04, "bader_charge_e": 0.8, "segregation_on_the_coarser_mesh_eV": 0.038}}, {"height_ang": -3.47, "segregation_energy_eV": {"r2SCAN": -0.038, "PBEsol": -0.04, "RPBE": -0.038}, "r2SCAN": {"without_the_guest": {"neighbours_ang": "3 Pt at 2.782, 6 Pt at 2.787, 3 Pt at 2.806", "bader_charge_e": 0.01}, "neighbours_ang": "3 Pt at 2.746, 1 Pt at 2.749, 3 Pt at 2.757, 4 Pt at 2.761, 1 Pt at 2.768", "move_off_the_site_ang": 0.04, "bader_charge_e": 0.82, "segregation_on_the_coarser_mesh_eV": -0.037}}, {"height_ang": -5.74, "segregation_energy_eV": {"r2SCAN": -0.024}, "r2SCAN": {"without_the_guest": {"neighbours_ang": "6 Pt at 2.784, 6 Pt at 2.787", "bader_charge_e": 0.0}, "neighbours_ang": "3 Pt at 2.738, 3 Pt at 2.743, 6 Pt at 2.755", "move_off_the_site_ang": 0.0, "bader_charge_e": 0.82, "segregation_on_the_coarser_mesh_eV": -0.029}}, {"height_ang": -8.01, "segregation_energy_eV": {"r2SCAN": -0.008}, "r2SCAN": {"without_the_guest": {"neighbours_ang": "12 Pt at 2.786", "bader_charge_e": 0.0}, "neighbours_ang": "6 Pt at 2.744, 5 Pt at 2.754, 1 Pt at 2.758", "move_off_the_site_ang": 0.01, "bader_charge_e": 0.81, "segregation_on_the_coarser_mesh_eV": -0.014}}, {"height_ang": -10.29, "role": "the reference", "stands_at_eV": 0.0, "r2SCAN": {"without_the_guest": {"neighbours_ang": "12 Pt at 2.787", "bader_charge_e": 0.0}, "neighbours_ang": "6 Pt at 2.746, 6 Pt at 2.755", "move_off_the_site_ang": 0.0, "bader_charge_e": 0.81}}], "change_in_the_fault's_energy_for_each_percent_of_those_sites_mJ_per_m2": {"about": "It's an estimate for dilute guests spread at random, with no segregation. One part sums the energies on the 6 atomic planes of Pt nearest the fault, and is uncertain by about 1.1, from the reference alone. The other is from the fault's own stress, as each per cent changes the lattice by −0.042%, taken as alike along all axes.", "r2SCAN": -3.3, "its_parts": {"from_the_sites": -1.4, "from_the_lattice": -1.8}}, "relaxation_volume_at_the_reference_from_the_cell's_pressure_r2SCAN_ang3": -2.0, "clean_fault_r2SCAN": {"energy_mJ_per_m2": 338, "expansion_along_the_normal_ang": 0.09, "volume_for_each_site_ang3": 15.37}, "perfect_crystal_r2SCAN": {"space_group": "Fm-3m (225)", "unstrained_cell_to_which_the_indices_refer": {"a_ang": 3.942, "b_ang": 3.942, "c_ang": 3.942, "alpha": 90.0, "beta": 90.0, "gamma": 90.0}, "bulk_modulus_at_fixed_shape_and_sites_GPa": 271}, "structures_r2SCAN": {"about": "The atoms are those nearest the guest, in Å from it, with z along the fault's normal.", "cell_ang": [[8.361, -4.827, 0.0], [0.0, 9.655, 0.0], [-0.167, 1.513, 22.847]], "at_a_height_of_-1.17_ang": ["Zn 0.000 0.000 0.000", "Pt -0.144 1.520 2.265", "Pt 1.247 -0.889 2.261", "Pt -1.372 2.379 -0.029", "Pt -2.750 0.012 -0.034", "Pt -1.359 -2.391 -0.035", "Pt 1.377 -2.381 -0.033", "Pt 1.399 2.388 -0.023", "Pt 2.773 0.013 -0.026", "Pt -1.364 -0.791 -2.283", "Pt 0.013 1.591 -2.277", "Pt 1.387 -0.790 -2.278", "Pt -1.545 -0.896 2.276", "Pt 2.645 1.524 2.305", "Pt -2.794 1.623 -2.327", "Pt 0.010 -3.237 -2.328", "Pt 2.816 1.624 -2.322", "Pt -2.953 1.513 2.299", "Pt -0.163 -3.319 2.298", "Pt -0.152 -0.092 4.572", "Pt 1.236 3.927 2.302", "Pt 4.021 -0.898 2.300", "Pt -1.559 3.915 2.297", "Pt -4.157 -2.403 -0.039", "Pt 2.614 -3.311 2.295", "Pt -4.154 -0.788 -2.331", "Pt -2.758 -3.208 -2.332", "Pt -4.178 2.423 -0.039", "Pt 0.012 -4.835 -0.036", "Pt -1.386 4.005 -2.329"], "at_the_reference": ["Zn 0.000 0.000 0.000", "Pt -0.001 1.587 -2.239", "Pt 1.375 0.792 2.241", "Pt 1.376 -0.796 -2.239", "Pt -1.377 -0.796 -2.239", "Pt -1.376 0.792 2.242", "Pt -0.001 -1.591 2.241", "Pt 1.377 2.385 0.003", "Pt 2.754 -0.002 0.001", "Pt -1.378 2.385 0.003", "Pt -2.755 -0.002 0.002", "Pt 1.377 -2.388 0.001", "Pt -1.378 -2.388 0.001", "Pt 2.801 1.617 -2.269", "Pt -2.802 1.617 -2.269", "Pt -0.001 -3.238 -2.269", "Pt 0.000 3.235 2.272", "Pt 2.803 -1.620 2.272", "Pt -2.804 -1.620 2.272", "Pt -0.001 1.607 4.523", "Pt 1.392 -0.806 4.523", "Pt 1.393 0.803 -4.524", "Pt -1.393 -0.806 4.523", "Pt -0.001 -1.610 -4.523", "Pt -1.393 0.803 -4.523", "Pt -1.398 4.001 -2.266", "Pt 4.163 0.791 2.269", "Pt 4.164 -0.793 -2.267", "Pt 2.767 3.210 2.270", "Pt 2.768 -3.212 -2.267"]}, "run_times": ["r²SCAN relaxation of the perfect crystal, in the DFT code (1 atoms): 16 s on 8 vCPUs (AMD EPYC).", "r²SCAN single points of the perfect crystal, in the DFT code (10 atoms): 279 s on 8 vCPUs (AMD EPYC).", "r²SCAN relaxations and single points along a slip, in the DFT code, 2 runs (10 atoms): 552 to 7,448 s each on 16 vCPUs (Intel Xeon, Intel Xeon 6975P-C).", "a search of a guest's sites and forms on the learned potential PET-MAD (120 atoms): 55 s on 16 vCPUs (AMD EPYC).", "r²SCAN runs of the wide cell without a guest, in the DFT code, 2 runs (120 atoms): 283 to 2,115 s each on 16 vCPUs (Intel Xeon 6975P-C).", "r²SCAN relaxation and single point of a guest at one site, in the DFT code, 3 runs (120 atoms): 88 to 92 s each on one H100.", "r²SCAN relaxation and single point of a guest at one site, in the DFT code, 2 runs (120 atoms): 2,153 to 2,292 s each on 32 vCPUs (AMD EPYC, AMD EPYC 9755).", "PBEsol search for the perfect crystal's volume, in the DFT code (1 atoms): 5 s on 8 vCPUs (AMD EPYC).", "PBEsol single points on r²SCAN's structures, in the DFT code, 3 runs (120 atoms): 857 to 912 s each on 16 vCPUs (Intel Xeon 6975P-C).", "RPBE search for the perfect crystal's volume, in the DFT code (1 atoms): 5 s on 8 vCPUs (AMD EPYC).", "RPBE single points on r²SCAN's structures, in the DFT code, 3 runs (120 atoms): 842 to 1,047 s each on 16 vCPUs (AMD EPYC 9755, Intel Xeon 6975P-C)."]}